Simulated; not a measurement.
{"material": "Im-3m Na(100) on R-3m KPrTe₂(10-14)", "family": "metals on semiconductors and insulators", "design": {"substrate": "KPrTe2", "film": "Na", "fit": 1}, "method": "One abrupt interface between two stoichiometric slabs in vacuum, at 0 K, with the film strained to the substrate. Indices are on the axes of each space group's standard setting. Each crystal was relaxed beforehand in r²SCAN+rVV10 in VASP. The learned potential PET-MAD ranked its faces and endings, and with D3 chose the arrangement, and but for magnetic metals and some other magnets set the film's thinning and inner displacements and each slab's far face, which DFT holds as they are. r²SCAN+rVV10 in our DFT code (PAW, 480 eV, dipole correction) relaxed up to 6 Å on each side of the interface, and the same atoms of each slab alone, for up to three pairs of endings. The values are those of the pair with the highest work of separation less the cost of its two cuts, which is the potential's less what the bare slabs gain in DFT. Band edges are those of the unstrained bulk crystals in HSE06, plus any spin–orbit shift from r²SCAN in VASP, lined up by the atoms' potentials in each slab's middle, and followed to the interface along any field there.", "check_against_measurements": {"summary": "The barriers were compared with published measurements on 249 pairs, whatever face was measured and with a pair's two barriers related by its measured gap, and were 0.45 eV off for electrons and 0.53 for holes (root mean square), with the largest misses on wide gaps. Their differences between two substrates under one metal beat predicting none, though for electrons only narrowly without the gaps of over 5 eV, but those between two metals on one substrate didn't: they were 0.44 eV off against 0.38, though 70% of those measured at 0.2 eV or more had the right sign. The works were compared with those of 62 pairs, mostly from liquid drops on ceramics or glass and then raised by 28% (the median by which the solid metals' calculated surface energies exceed their liquids' measured surface tensions), and were 0.76 J/m² too high on average, most of all on nitrides, SiC and diamond, and their differences were worse than predicting none (1.04 against 0.54 J/m²). The dipole is unchecked. Where two metals' barriers were calculated to differ by 0.65 eV or more, the measured difference was typically a third of that, so a ranking of metals is the calculation's, and may not hold in real contacts. The 25 electron barriers that were calculated at 0.6 eV or less, with 1.5 eV or more for holes, were 0.5 eV too low on average. About a fifth of the library was added after this comparison: most of its magnets, ordered alloys and semimetals, every crystal of over 24 atoms, and those with Pr, Nd or a noble gas. Eleven electron barriers with those metals, seven of them Cr's, were then 0.77 eV off, or 0.43 without Cr on BN, which was 2.2 eV too low. Three more were stopped unfinished.", "properties": {"electron barrier": {"bar": "missed, with an error in a change of substrate of 0.63 eV, against a bar of 0.40 and 1.31 for predicting no change", "least_change_taken_as_resolved": "0.65 eV"}, "hole barrier": {"bar": "missed, with an error in a change of substrate of 0.80 eV, against a bar of 0.40 and 1.71 for predicting no change", "least_change_taken_as_resolved": "0.8 eV"}}, "failed": {"a barrier's change between two metals on one substrate": "an error of 0.44 eV, against a bar of 0.40 and 0.38 for predicting no change", "work of separation": "an error in a change of 1.04 J/m², against a bar of 0.45 and 0.54 for predicting no change"}}, "known_limit": "Against measurements of liquid metals on crystals with a gap, this method's works of separation did worse than predicting no change. They are those of ideal, clean faces, and can be many times the measured ones, above all on diamond, SiC and nitrides.", "warnings": ["The 4f electrons of Pr are held in the core, as for a trivalent atom, by pslibrary's PAW files with an added f projector that was set by agreement with VASP.", "In real KPrTe₂, 4f levels can lie inside this gap, which may then be narrower, and neither code has them.", "Nothing tests how far the two crystals would react in time, or whether this interface could be grown. Other faces, endings or oxygen contents can give very different values."], "caution": "Some of these results are doubtful; see the notes after them.", "substrate": {"formula": "KPrTe2", "space_group": "R-3m", "lattice_lengths_A": [4.626, 4.626, 24.361], "face": "(10-14)", "cells_in_the_ending": 1, "outer_planes_before_relaxing": "KPrTe₂, KPrTe₂ at 3.5 Å", "on_the_relaxed_bare_face": "each element's outermost atom lies at a depth of 0.0 Å for Te, 0.1 Å for K and 0.4 Å for Pr", "hse06_gap_eV": 1.6, "r2scan_rvv10_gap_without_spin_orbit_coupling_eV": 1.53, "spin_orbit_coupling_included": true, "bare_ionisation_energy_eV": 4.71, "bare_electron_affinity_eV": 3.11}, "film": {"formula": "Na", "space_group": "Im-3m", "lattice_lengths_A": [4.183, 4.183, 4.183], "face": "(100)", "cells_in_the_ending": 1, "outer_planes_before_relaxing": "Na, Na at 2.1 Å", "note": "The lattice lengths are the unstrained crystal's, and the bare levels the strained film's.", "bare_work_function_eV": 2.7}, "fit": "5 cells of Na(100) on 2 of KPrTe₂(10-14), with [012] along [1-210], in 89.9 Å² and 86 atoms; the film is strained by +3.9% and −1.1% in the plane and −1.7% along its normal", "values": {"electron_barrier_eV": 0.11, "hole_barrier_eV": 1.49, "work_of_separation_J_per_m2": 0.34, "shortest_distance_across_A": 3.05, "interface_dipole_eV": -0.52}, "standard_errors": {"electron_barrier_eV": 0.2, "hole_barrier_eV": 0.2, "interface_dipole_eV": 0.2}, "definitions": {"electron_barrier_eV": "The substrate's conduction edge less the Fermi level.", "hole_barrier_eV": "The Fermi level less the substrate's valence edge.", "work_of_separation_J_per_m2": "The energy to part the interface into two relaxed slabs, with the film still strained.", "shortest_distance_across_A": "The shortest distance between an atom of the substrate and one of the film.", "interface_dipole_eV": "How far joining raises the film's levels against the substrate's, from where a common vacuum level puts them.", "standard_errors": "Rough allowances for tied endings, a field in a slab, charge in r²SCAN's bands or a semimetal's gap on the k-mesh. They aren't statistical, and leave out the method's own error."}, "search": ["the learned potential PET-MAD, with D3's dispersion, relaxed 32 placings, and has a work of separation of 0.41 J/m² for this one", "KPrTe₂ ends, before relaxing and in one cell of its face, in KPrTe₂, KPrTe₂ at 3.5 Å", "the potential has no spin, and was given La in place of Pr"], "other_endings": [], "bonding": "shortest distance across 3.05 Å (Na–Te, the film's atom first); contacts within 1.17 times their covalent radii and 0.7 Å of both atoms' shortest: Na–Te 6.7 per nm² at 3.05–3.54 Å, Na–K 2.2 per nm² at 3.55–3.67 Å, Na–Pr 2.2 per nm² at 3.74–3.82 Å", "structure": {"cell_A": [[9.252, 0.0, 0.0], [0.0, 9.72, 0.0], [0.0, 0.0, 48.0]], "symbols": "Te K Pr Te Te K Pr Te Te K Pr Te Te K Pr Te Te K Pr Te Te K Pr Te Te K Pr Te Te K Pr Te Te K Pr Te Te K Pr Te Te K Pr Te Te K Pr Te Te K Pr Te Te K Pr Te Na Na Na Na Na Na Na Na Na Na Na Na Na Na Na Na Na Na Na Na Na Na Na Na Na Na Na Na Na Na", "substrate_atoms": 56, "positions_from_the_learned_potential_A": [[2.32, 8.75, 7.22], [0.01, 6.1, 7.38], [0.0, 1.12, 7.61], [2.31, 3.39, 7.53], [4.63, 1.26, 10.74], [2.31, 8.35, 10.75], [2.31, 3.52, 10.77], [9.25, 5.74, 10.9], [2.31, 3.55, 14.02], [0.0, 0.91, 14.16], [0.0, 5.77, 14.16], [2.31, 8.0, 14.29], [4.63, 5.75, 17.37], [2.31, 3.11, 17.5], [2.31, 7.97, 17.5], [0.0, 0.48, 17.64], [2.31, 7.95, 20.71], [0.0, 5.32, 20.85], [0.0, 0.46, 20.85], [2.31, 2.68, 20.98], [4.63, 0.48, 24.15], [2.31, 7.61, 24.19], [2.32, 2.69, 24.17], [0.01, 4.99, 24.33], [2.32, 2.77, 27.66], [0.03, 0.18, 27.47], [9.23, 5.03, 27.4], [2.31, 7.14, 28.21], [6.94, 8.75, 7.22], [4.63, 6.1, 7.38], [4.63, 1.12, 7.61], [6.94, 3.39, 7.53], [9.25, 1.26, 10.74], [6.94, 8.35, 10.75], [6.94, 3.52, 10.77], [4.62, 5.74, 10.9], [6.94, 3.55, 14.02], [4.63, 0.91, 14.16], [4.63, 5.77, 14.16], [6.94, 8.0, 14.29], [9.25, 5.75, 17.37], [6.94, 3.11, 17.5], [6.94, 7.97, 17.5], [4.63, 0.48, 17.64], [6.94, 7.95, 20.71], [4.63, 5.32, 20.85], [4.63, 0.46, 20.85], [6.94, 2.68, 20.98], [0.0, 0.49, 24.15], [6.94, 7.61, 24.19], [6.94, 2.71, 24.14], [4.61, 5.0, 24.35], [6.94, 2.77, 27.46], [4.68, 0.07, 27.48], [4.63, 5.01, 27.44], [6.96, 7.21, 27.95], [2.47, 7.67, 40.78], [3.39, 0.87, 38.68], [2.47, 7.67, 36.66], [3.37, 0.92, 34.55], [2.48, 7.76, 32.6], [3.09, 1.23, 30.57], [4.32, 3.78, 40.78], [5.24, 6.7, 38.68], [4.32, 3.78, 36.66], [5.28, 6.78, 34.58], [4.47, 3.89, 32.68], [5.27, 6.91, 30.65], [8.02, 5.73, 40.78], [8.94, 8.64, 38.68], [8.02, 5.73, 36.66], [8.9, 8.56, 34.54], [8.09, 5.51, 32.64], [8.97, 7.98, 30.43], [0.62, 1.84, 40.78], [1.54, 4.76, 38.68], [0.62, 1.84, 36.66], [1.59, 4.72, 34.58], [0.43, 1.71, 32.58], [1.92, 4.73, 30.6], [6.17, 9.61, 40.78], [7.09, 2.81, 38.68], [6.17, 9.61, 36.66], [7.1, 2.77, 34.7], [6.15, 0.02, 32.54], [7.03, 2.9, 30.52]], "relaxed_positions_A": [[2.32, 8.75, 7.22], [0.01, 6.1, 7.38], [0.0, 1.12, 7.61], [2.31, 3.39, 7.53], [4.63, 1.26, 10.74], [2.31, 8.35, 10.75], [2.31, 3.52, 10.77], [9.25, 5.74, 10.9], [2.31, 3.55, 14.02], [0.0, 0.91, 14.16], [0.0, 5.77, 14.16], [2.31, 8.0, 14.29], [4.63, 5.75, 17.37], [2.31, 3.11, 17.5], [2.31, 7.97, 17.5], [0.0, 0.48, 17.64], [2.31, 7.95, 20.71], [0.0, 5.32, 20.85], [0.0, 0.46, 20.85], [2.31, 2.68, 20.98], [4.62, 0.45, 24.09], [2.31, 7.57, 24.23], [2.31, 2.66, 24.18], [0.01, 4.92, 24.25], [2.32, 2.72, 27.54], [0.01, 0.14, 27.47], [9.23, 4.95, 27.32], [2.29, 7.04, 28.09], [6.94, 8.75, 7.22], [4.63, 6.1, 7.38], [4.63, 1.12, 7.61], [6.94, 3.39, 7.53], [9.25, 1.26, 10.74], [6.94, 8.35, 10.75], [6.94, 3.52, 10.77], [4.62, 5.74, 10.9], [6.94, 3.55, 14.02], [4.63, 0.91, 14.16], [4.63, 5.77, 14.16], [6.94, 8.0, 14.29], [9.25, 5.75, 17.37], [6.94, 3.11, 17.5], [6.94, 7.97, 17.5], [4.63, 0.48, 17.64], [6.94, 7.95, 20.71], [4.63, 5.32, 20.85], [4.63, 0.46, 20.85], [6.94, 2.68, 20.98], [-0.0, 0.45, 24.09], [6.94, 7.57, 24.2], [6.93, 2.67, 24.14], [4.61, 4.93, 24.27], [6.93, 2.72, 27.37], [4.68, 0.02, 27.47], [4.61, 4.93, 27.35], [6.95, 7.1, 27.85], [2.48, 7.67, 40.88], [3.4, 0.87, 38.78], [2.48, 7.67, 36.75], [3.37, 0.95, 34.64], [2.49, 7.82, 32.63], [3.11, 1.33, 30.52], [4.33, 3.78, 40.88], [5.25, 6.7, 38.78], [4.33, 3.78, 36.75], [5.28, 6.78, 34.66], [4.51, 3.88, 32.72], [5.27, 6.88, 30.57], [8.03, 5.72, 40.88], [8.95, 8.64, 38.78], [8.03, 5.73, 36.75], [8.9, 8.56, 34.63], [8.09, 5.48, 32.72], [8.95, 7.84, 30.37], [0.63, 1.84, 40.88], [1.55, 4.75, 38.78], [0.63, 1.84, 36.75], [1.62, 4.73, 34.65], [0.41, 1.74, 32.61], [1.94, 4.72, 30.49], [6.18, 9.61, 40.88], [7.1, 2.81, 38.78], [6.18, 9.61, 36.75], [7.1, 2.77, 34.83], [6.16, 0.05, 32.54], [7.04, 2.98, 30.41]], "largest_force_eV_per_A": 0.03}, "notes_on_the_results": {"warnings": ["The Fermi level has reached r²SCAN's own conduction band, whose carriers hold it back, so the barriers are less sure. The edges are read just behind the relaxed atoms."]}, "run_times": ["structure search with the learned potential PET-MAD and D3 (86 atoms): 119 s on 16 vCPUs (AMD EPYC).", "r²SCAN+rVV10 potentials and edges of a bulk crystal in our DFT code (4 atoms): 7 s on 16 vCPUs (Intel Xeon).", "HSE06 band edges of a bulk crystal in our DFT code (4 atoms): 36 s on 16 vCPUs (AMD EPYC).", "r²SCAN+rVV10 relaxation of a slab in our DFT code, 3 runs (30 to 86 atoms): 27 to 168 s each on 16 vCPUs (AMD EPYC, Intel Xeon).", "r²SCAN+rVV10 single point of a slab in our DFT code, 3 runs (30 to 86 atoms): 49 to 148 s each on 16 vCPUs (AMD EPYC, Intel Xeon)."]}